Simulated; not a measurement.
{"formula": "Bi3CmRu4O14", "space_group": "R-3m", "property": "Bader charges", "method": {"name": "r²SCAN, with Bader's analysis of the density", "program": "our DFT code", "known_error": "In our tests on over 100 crystals, our DFT code's and VASP's mean charges of an element differed by 0.01 e in the median, and by about 0.3 e at most, in perchlorates, where our DFT code's match a calculation with all the electrons."}, "notes": ["Sites are numbered by element in the order of the structure's list, and are given only where an element's atoms differ by 0.05 e or more.", "A Bader charge is not an oxidation state: in a salt it's usually smaller, and in an alloy it also counts how the atoms share the space.", "Our own script averages the atoms' charges, and gives any maximum of the density on a bond between two like atoms of a non-metal or metalloid to those atoms.", "Electrons between the atoms, as in an electride, count as an atom's unless the density has a maximum there.", "The values leave out spin–orbit coupling.", "The remaining notes are on the crystal's structure and ground state.", "Nearly all the compounds of Cm from which the hull is built are copies of like elements' compounds, so a missing competing phase is likelier than usual.", "Without a U, r²SCAN can turn an insulating oxide or halide with moments into a metal.", "The magnetic orders were compared without spin–orbit coupling, which is strong on Ru, and can change which is lowest.", "r²SCAN can give a metal moments that are too large, or that the real one lacks, and can choose the wrong order."], "caution": "The crystal's structure or ground state is in some doubt; see the notes after the results.", "structure": {"cell": {"a": 7.279, "c": 18.022}, "sites": [["Bi", "9d", 0.5, 0, 0.5], ["Cm", "3a", 0, 0, 0], ["Ru", "3b", 0, 0, 0.5], ["Ru", "9e", 0.5, 0, 0], ["O", "6c", 0, 0, 0.124], ["O", "18h", 0.1356, 0.8644, 0.6938], ["O", "18h", 0.1349, 0.8651, 0.4426]], "relaxed_in": "r²SCAN", "starting_structure": "a guess, made by putting other elements into another crystal's structure, with its cell estimated from like compounds, by learned potentials and a fit to DFT's volumes"}, "values": {"mean_charges_e": {"Bi": 1.99, "Cm": 2.16, "Ru": 1.86, "O": -1.11}, "charges_of_unlike_sites_e": {"O1": -1.31, "O2": -1.09, "O3": -1.07}, "mean_basin_volumes_Å3": {"Bi": 16.6, "Cm": 16.5, "Ru": 11.1, "O": 11.8}}, "ground_state": {"method": "r²SCAN", "program": "our DFT code", "energy_above_hull_meV_per_atom": 8, "magnetic_order": "ferrimagnetic", "kind_of_order_is_decided_in_this_method": false}, "notes_on_the_results": {"notes": ["The remaining notes are on the crystal's structure and ground state.", "The magnetic order is undecided, since the lowest states are too close to rank with confidence.", "In its magnetic order, a distortion shifts atoms by up to 0.02 Å, which is averaged out in the structure that is given."]}, "run_times": {"this_property": ["Our DFT code, r²SCAN single point with Bader charges (22 atoms, 7×7×7 k-mesh, spin-polarised): 2.5 min on 16 vCPUs (Intel Xeon)."]}}